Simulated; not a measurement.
{"formula": "Ba2CaWN4", "space_group": "Pbca", "property": "Bader charges", "method": {"name": "r²SCAN, with Bader's analysis of the density", "program": "our DFT code", "known_error": "In our tests on over 100 crystals, our DFT code's and VASP's mean charges of an element differed by 0.01 e in the median, and by about 0.3 e at most, in perchlorates, where our DFT code's match a calculation with all the electrons."}, "notes": ["A Bader charge is not an oxidation state: in a salt it's usually smaller, and in an alloy it also counts how the atoms share the space.", "Our own script averages the atoms' charges, and gives any maximum of the density on a bond between two like atoms of a non-metal or metalloid to those atoms.", "The values leave out spin–orbit coupling.", "The remaining notes are on the crystal's structure and ground state.", "The gap in r²SCAN is typically 20 to 30% too narrow, by our tests."], "structure": {"cell": {"a": 9.973, "b": 11.991, "c": 10.382}, "sites": [["Ba", "8c", 0.1188, 0.1439, 0.037], ["Ba", "8c", 0.1951, 0.617, 0.7383], ["Ca", "8c", 0.0351, 0.6041, 0.1163], ["W", "8c", 0.2177, 0.6223, 0.4062], ["N", "8c", 0.0879, 0.5316, 0.3278], ["N", "8c", 0.1317, 0.7267, 0.5127], ["N", "8c", 0.1688, 0.1963, 0.2916], ["N", "8c", 0.1716, 0.0319, 0.5076]], "relaxed_in": "r²SCAN", "starting_structure": "a guess, made by putting other elements into another crystal's structure, and relaxing or resizing it with learned potentials"}, "values": {"mean_charges_e": {"Ba": 1.43, "Ca": 1.5, "W": 2.26, "N": -1.65}, "mean_basin_volumes_Å3": {"Ba": 26.1, "Ca": 13.3, "W": 12.4, "N": 19.3}}, "ground_state": {"method": "r²SCAN", "program": "our DFT code", "energy_above_hull_meV_per_atom": 0, "magnetic_order": "none"}, "run_times": {"this_property": ["Our DFT code, r²SCAN single point with Bader charges (64 atoms, 36 k-points): 87 s on 16 vCPUs (Intel Xeon)."]}}